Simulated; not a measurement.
{"formula": "NaAc(CO3)2", "space_group": "Pmc2_1", "property": "effective masses", "method": {"name": "r²SCAN without spin–orbit coupling or phonons, as the bare bands' conductivity masses, averaged over each edge's carriers at 300 K", "program": "The DFT code and BoltzTraP2 26.3.1"}, "notes": ["A carrier's mass is the harmonic mean over directions.", "The distance to the next band is the least at one k-point, among the states within 0.1 eV of the edge.", "Coordinates of k are in the reciprocal axes of the conventional cell.", "The remaining notes are on the crystal's structure and ground state.", "The gap in r²SCAN is typically 20 to 30% too narrow, by our tests."], "caution": "Some of these results are doubtful; see the notes after them.", "values": {"electron_mass_mₑ": 0.9, "electron_masses_by_direction_mₑ": {"along c": 0.72, "along a": 0.78, "along b": 1.6}, "electron_density_of_states_mass_mₑ": 0.89, "effective_density_of_conduction_states_at_300_K_per_cm3": 2.1e+19, "conduction_bottom_at": "Γ", "distance_to_the_next_conduction_band_eV": 0.2, "hole_mass_mₑ": 5.1, "hole_masses_by_direction_mₑ": {"along a": 2.0, "along c": 20, "along b": 32}, "hole_density_of_states_mass_mₑ": 7.0, "effective_density_of_valence_states_at_300_K_per_cm3": 4.7e+20, "valence_top_at": "zone-boundary point k = (0, 0.5, 0)", "distance_to_the_next_valence_band_eV": 0.0}, "structure": {"cell": {"a": 5.26, "b": 6.571, "c": 7.381}, "sites": [["Na", "2a", 0, 0.0255, 0], ["Ac", "2b", 0.5, 0.3647, 0.2998], ["C", "2a", 0, 0.4662, 0.972], ["C", "2b", 0.5, 0.0891, 0.7174], ["O", "2a", 0, 0.3591, 0.3932], ["O", "2b", 0.5, 0.2667, 0.6422], ["O", "4c", 0.213, 0.3783, 0.0069], ["O", "4c", 0.2901, 0.0027, 0.2527]], "relaxed_in": "r²SCAN", "starting_structure": "a guess, made by putting other elements into another crystal's structure, and relaxing or resizing it with learned potentials"}, "ground_state": {"method": "r²SCAN", "program": "dft", "energy_above_hull_meV_per_atom": 0, "magnetic_order": "none"}, "notes_on_the_results": {"on_the_method": {"known_error": "We have no test on bands as narrow as its holes', whose masses depend strongly on the functional, and whose real carriers often hop as small polarons, while in our tests the electrons' masses of 12 semiconductors were 8% off HSE06's."}}, "run_times": {"this_property": ["r²SCAN single point with band energies, 5 runs (20 atoms, 54 k-points): from 12 s (bands at 50 k-points) to 97 s (bands at 320 k-points) on 16 vCPUs, summing to 4.8 min.", "BoltzTraP2, band interpolation and Boltzmann transport (20 atoms, 5 bands, 263 irreducible k-points): 4 s on 4 vCPUs (AMD EPYC).", "Together these used 77 vCPU-minutes."]}}